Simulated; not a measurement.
{"reaction": "ReCl5 + SiH4 → Re(SiH3)Cl4 + HCl", "what": "Silylation in the gas: the SiH3 of SiH4 takes the place of Cl on Re, and that leaves with its H.", "about": "One reaction of two uncharged molecules in the gas. The first is a precursor for atomic layer or chemical vapour deposition, a fragment of one or the product of its earlier exchanges, and the other a co-reactant, etchant, by-product or radical that it may meet. Such reactions run where doses overlap, and are only analogues of those on a surface. The reaction was listed by rule, so the same pair may react faster in another way, and its molecules may never have been made. Each is taken as a monomer, though some, such as BH3 and many of Al's, dimerise. Formulas show which atoms are joined, and no multiple bonds.", "method": {"program": "PySCF 2.15.1, in Gaussian basis sets with density fitting. Elements beyond Kr have scalar-relativistic core potentials, and lighter ones no relativity.", "search": "The learned potential OrbMol-v2 searched each molecule's shapes, conformers and spins. It sought the path from random guesses with the bonds half made, and by drawing the free molecules together, and followed each saddle down on both sides. Isomers of one complex are taken to interconvert freely.", "structures": "The lowest few forms of each molecule and the lowest path's saddles were relaxed in ωB97X-D3(BJ), in def2-TZVP with def2-SVP on C and H. So were that path's intermediates, and the reactants' complex and the deepest one where the potential binds them by over 34 kJ/mol, in one whole spin. That functional also gave the harmonic vibrations (by finite differences), the dipoles, the Mayer bond orders and the Hirshfeld charges, whose free atoms are spherical, spin-restricted Hartree–Fock ones. A structure that is marked as repeated is ωB97X-V's instead, as are its vibrations.", "energies": "Single points on those structures in def2-TZVPD, with no counterpoise correction. ωB97M-V is the main method, and each molecule has the spin that is lowest in it. Open shells are unrestricted, and so is a singlet saddle, pair's complex or molecule with a partly filled d shell, where ωB97X-D3(BJ) finds that lower. Those states were tested for stability only in that functional, from which the others start. The d⁰ molecules of Cr, Ru and Os were tested too, unless a doubt says otherwise, but are taken as open shells only where all four functionals prefer that by 8 kJ/mol or more, since exact exchange favours it. Other singlet molecules are restricted and untested. r²SCAN has no exact exchange, and usually puts barriers too low. Spin–orbit coupling is left out, but for the levels of free O, OH and halogen atoms, which are from separate first-order PBE0 runs in our DFT code.", "CCSD(T)": "On restricted Hartree–Fock orbitals with a frozen core, in def2-TZVPP, plus MP2's change on going to def2-QZVPP. It isn't extrapolated to a complete basis. Transition metals' outer s and p shells, and the d shells of Ga to Br and In to I, are correlated in these valence bases with no counterpoise correction, which overbinds their saddles and complexes (by up to 26 kJ/mol, or 39%, in a few tests in MP2).", "thermal_terms": "Ideal gases at 1 bar, of rigid rotors with unscaled harmonic vibrations, each in one conformer. The entropy of modes under about 100 cm⁻¹ is damped by Grimme's formula. All the methods share these terms.", "rates": "Transition-state theory from the free reactants over each saddle, with Eckart's tunnelling. That is in series with their meeting, as hard spheres 5 Å across, and with the products' parting, by detailed balance with such a meeting (or for a single product, with its falling apart at kT/h). They're forward rates, in the limit of high pressure, with any complex in a steady state. An error of 10 kJ/mol changes one eightfold at 300 °C. The shared entropies' error can be tenfold too, and isn't in the spread."}, "known_errors": ["Against measurements on small molecules, ωB97M-V missed three of our five marks. Its reaction enthalpies are off by 7 kJ/mol on average (8%) in 27 cases with no transition metal, which passed, and by 20 (24%) in 14 with one, which missed. Its 16 rates of abstraction are off threefold on average, which passed. Its 12 other rates are off twentyfold, and their changes between like cases by 106%, which missed. The worst are its only two of transition metals: Ti(NMe2)4 with NH3 is ten million times too slow, for no known reason, and Fe(CO)4 with H2, which changes spin, 20,000 times too fast. Its 20 activation energies are off by 7 kJ/mol (42%), which missed. In that order CCSD(T), which lacks that Ti case, is off by 6%, 16%, elevenfold, eightfold and 21%. Four more cases have no calculated rate. Nearly all the rates are of silanes and germanes, and none is of Mo, W, Ru, Rh or Ir, nor of an exchange between centres, a silylation, an addition to an oxo or a transfer of O.", "In 47 random cases with a rate, most of them small, a separate search from other random starts gave one over ten times higher in 1 (2%), by 300,000 times, and over ten times lower in 2.", "DFT refines only the potential's lowest saddle for a stage, unless that fails. "], "molecules": {"ReCl5": {"spin": "triplet", "other_spins_over_it_kJ_mol": {"singlet, as one determinant that mixes spins (⟨S²⟩ is 1.00 in ωB97M-V), so the pure spin's gap can be twice this": {"ωB97M-V": 32.3, "PW6B95-D3(BJ)": 27.5, "PBE0-D3(BJ)": 29.9, "r²SCAN-D4": 32.7}}, "reacting_bonds": ["Re–Cl 2.29 Å, order 1.04"], "charges_e": ["Re +0.46"], "dipole_D": 0.01, "symmetry_number": 6}, "SiH4": {"spin": "singlet", "reacting_bonds": ["H–Si 1.48 Å, order 0.96"], "dipole_D": 0.0, "symmetry_number": 12}, "Re(SiH3)Cl4": {"spin": "triplet", "other_spins_over_it_kJ_mol": {"singlet, as one determinant that mixes spins (⟨S²⟩ is 1.01 in ωB97M-V), so the pure spin's gap can be twice this": {"ωB97M-V": 32.3, "PW6B95-D3(BJ)": 28.6, "PBE0-D3(BJ)": 30.7, "r²SCAN-D4": 33.6}}, "reacting_bonds": ["Re–Si 2.48 Å, order 0.94"], "charges_e": ["Re +0.35"], "dipole_D": 1.48, "symmetry_number": 2}, "HCl": {"spin": "singlet", "reacting_bonds": ["H–Cl 1.28 Å, order 0.99"], "dipole_D": 1.26, "symmetry_number": 1}}, "reaction_enthalpy_at_298_K_kJ_mol": {"ωB97M-V": 19.8, "PW6B95-D3(BJ)": 26.8, "PBE0-D3(BJ)": 22.3, "r²SCAN-D4": 37.2, "CCSD(T)": 24.9, "range": "17.4 kJ/mol, 66% of their mean size", "signs": "agree"}, "of_which_zero_point_kJ_mol": -2.7, "reaction_entropy_at_298_K_J_mol_K": 24.5, "ωB97M-V_reaction_free_energy_at_1_bar_kJ_mol": {"100 °C": 11.2, "200 °C": 9.4, "300 °C": 7.5, "400 °C": 5.6}, "paths": [{"whole_spin": "triplet", "tries": 216, "path": "The lowest found. A lower one may exist.", "stages": [{"saddle_between": "the reactants' complex and the products' complex, by descents in DFT", "imaginary_mode_cm-1": "744i", "enthalpy_over_the_free_reactants_at_298_K_kJ_mol": {"ωB97M-V": 94.1, "PW6B95-D3(BJ)": 90.8, "PBE0-D3(BJ)": 79.7, "r²SCAN-D4": 85.4, "CCSD(T)": 90.8, "range": "14.4 kJ/mol, 16% of their mean size", "signs": "agree"}, "of_which_zero_point_kJ_mol": -0.5, "entropy_at_298_K_J_mol_K": -130.8, "parting": ["Re–Cl 2.49 Å, order 0.63", "H–Si 1.86 Å, order 0.23"], "forming": ["Re–Si 2.66 Å, order 0.66", "H–Cl 1.56 Å, order 0.43"], "other_bonds_between_the_two": ["Re–H 1.85 Å, order 0.25", "Cl–Si 2.89 Å, order 0.12"], "charge_on_the_first_reactants_atoms_e": -0.12, "spin_on_them": 1.98, "structure_Å": "Re 0.00 0.00 0.00; Cl 1.47 0.17 1.69; Cl -1.29 -1.27 1.33; Cl 1.51 1.42 -1.38; Cl -0.86 -1.08 -1.86; Cl -1.50 1.64 -0.34; Si 1.67 -1.93 -0.75; H 1.55 -0.09 -1.01; H 0.83 -3.02 -0.22; H 2.96 -1.86 -0.03; H 1.89 -2.00 -2.21"}]}], "rates": {"°C": [100, 200, 300, 400], "log10_rate_constant_cm3_per_molecule_and_s": {"ωB97M-V": [-26.3, -23.4, -21.4, -20.0], "PW6B95-D3(BJ)": [-25.8, -23.0, -21.1, -19.8], "PBE0-D3(BJ)": [-24.3, -21.8, -20.1, -18.9], "r²SCAN-D4": [-25.1, -22.4, -20.6, -19.3], "CCSD(T)": [-25.8, -23.0, -21.1, -19.8], "range": [2.0, 1.6, 1.3, 1.1]}, "ωB97M-V_log10_chance_per_collision": [-16.9, -14.0, -12.1, -10.8], "ωB97M-V_limited_at_300_°C_by": "a saddle", "ωB97M-V_tunnelling_factor_at_the_highest_saddle": [1.5, 1.3, 1.2, 1.1]}, "doubts": ["An open 5d shell has strong spin–orbit coupling, which is left out, and can move these energies by tens of kJ/mol."], "run_times": ["search over shapes, conformers and spins, with the learned potential OrbMol-v2, 4 runs (2 to 9 atoms): 10 to 36 s each on 4 vCPUs (AMD EPYC, Intel Xeon).", "ωB97X-D3(BJ) relaxations and vibrations, and single points in four functionals, in PySCF (6 atoms): 3,505 s on 16 vCPUs (AMD EPYC).", "ωB97X-D3(BJ) relaxations and vibrations, and single points in four functionals, in PySCF, 2 runs (2 to 5 atoms): 8 to 24 s each on 4 vCPUs (AMD EPYC).", "ωB97X-D3(BJ) relaxations and vibrations, and single points in four functionals, in PySCF (9 atoms): 7,852 s on 8 vCPUs (AMD EPYC).", "search for a reaction's path, with the learned potential OrbMol-v2, 2 runs (11 atoms): 160 to 601 s each on 16 vCPUs (AMD EPYC, Intel Xeon).", "ωB97X-D3(BJ) saddle search and vibrations, and single points in four functionals, in PySCF (11 atoms): 3,666 s on 8 vCPUs (AMD EPYC).", "ωB97X-D3(BJ) relaxation of a complex, its vibrations, and single points in four functionals, in PySCF (11 atoms): 3,062 s on 8 vCPUs (AMD EPYC).", "ωB97X-V relaxation of a complex, its vibrations, and single points in four functionals, in PySCF (11 atoms): 1,374 s on 32 vCPUs (AMD EPYC).", "CCSD(T) in a triple-zeta basis, and MP2 in that and a quadruple-zeta one, in PySCF (11 atoms): 13,845 s on 32 vCPUs (AMD EPYC).", "CCSD(T) in a triple-zeta basis, and MP2 in that and a quadruple-zeta one, in PySCF, 2 runs (6 to 9 atoms): 4,475 to 9,145 s each on 16 vCPUs (AMD EPYC).", "CCSD(T) in a triple-zeta basis, and MP2 in that and a quadruple-zeta one, in PySCF, 2 runs (2 to 5 atoms): 4 to 38 s each on 4 vCPUs (AMD EPYC)."]}